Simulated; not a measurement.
{"series": "NH₂ replaced by X (2.0 per nm², or 1 for each (1×1) cell of the unreconstructed face), on β-Si₃N₄(0001) with 6.0 NH₂ and 6.0 NH per nm²", "what_changes": "the halogen X", "about": "These values are gathered from the members' own records, and the series may have further members that aren't given here. A pair of members is compared in the methods that have both. The methods disagree on it if two put it in opposite orders, each by more than any stated margin, and it's otherwise too close to tell if one is within that margin. Signs are counted likewise. A percentage is null where the mean size is within the margin. Agreement between methods doesn't show that they're right.", "quantities": [{"quantity": "the mean energy of NH₂(surface) + HX(g) → X(surface) + NH₃(g), in eV", "methods_and_checks": ["r²SCAN+rVV10, on the lowest structures that a search on learned potentials and DFT's relaxations found. A mean or a change counts from the starting surface. RPBE, rev-vdW-DF2 and HSE06 are single points on the r²SCAN+rVV10 structures and lattice, and of those only rev-vdW-DF2 has dispersion. The cell keeps the untreated lattice, so a modified layer can be strained. Energies have no zero-point, thermal or spin–orbit terms, and none is a barrier. These values haven't been checked against measurements."], "members": [{"member": "F", "note": "The added atoms lie on the surface, and break none of its back bonds.", "r²SCAN+rVV10": -1.08, "RPBE": -1.18, "rev-vdW-DF2": -1.0, "HSE06": -1.1}, {"member": "Cl", "note": "The added atoms lie on the surface, and break none of its back bonds.", "r²SCAN+rVV10": -0.48, "RPBE": -0.51, "rev-vdW-DF2": -0.46, "HSE06": -0.46}, {"member": "Br", "note": "The added atoms lie on the surface, and break none of its back bonds.", "r²SCAN+rVV10": -0.44, "RPBE": -0.42, "rev-vdW-DF2": -0.41, "HSE06": -0.39}], "agreement": {"margin": 0.03, "all methods": {"on_each_member's_sign": {"agree": 3, "disagree": 0}, "on_each_pair's_order": {"agree": 3, "disagree": 0}}, "RPBE against r²SCAN+rVV10": {"on_each_member's_sign": {"agree": 3, "disagree": 0}, "on_each_pair's_order": {"agree": 3, "disagree": 0}, "mean_difference": -0.0367, "mean_absolute_difference_as_percent_of_the_mean_size": 7.5, "mean_absolute_difference_in_changes_between_members_as_percent_of_their_mean_size": 18.7}, "rev-vdW-DF2 against r²SCAN+rVV10": {"on_each_member's_sign": {"agree": 3, "disagree": 0}, "on_each_pair's_order": {"agree": 3, "disagree": 0}, "mean_difference": 0.0433, "mean_absolute_difference_as_percent_of_the_mean_size": 6.5, "mean_absolute_difference_in_changes_between_members_as_percent_of_their_mean_size": 9.4}, "HSE06 against r²SCAN+rVV10": {"on_each_member's_sign": {"agree": 3, "disagree": 0}, "on_each_pair's_order": {"agree": 3, "disagree": 0}, "mean_difference": 0.0167, "mean_absolute_difference_as_percent_of_the_mean_size": 4.5, "mean_absolute_difference_in_changes_between_members_as_percent_of_their_mean_size": 10.9}}}, {"quantity": "the rise of the vacuum level over the slab's inside, in eV", "methods_and_checks": ["r²SCAN+rVV10, on the lowest structures that a search on learned potentials and DFT's relaxations found. A mean or a change counts from the starting surface. RPBE, rev-vdW-DF2 and HSE06 are single points on the r²SCAN+rVV10 structures and lattice, and of those only rev-vdW-DF2 has dispersion. The cell keeps the untreated lattice, so a modified layer can be strained. Energies have no zero-point, thermal or spin–orbit terms, and none is a barrier. These values haven't been checked against measurements."], "members": [{"member": "F", "r²SCAN+rVV10": 0.55, "RPBE": 0.54, "rev-vdW-DF2": 0.54, "HSE06": 0.58}, {"member": "Cl", "r²SCAN+rVV10": 0.83, "RPBE": 0.81, "rev-vdW-DF2": 0.8, "HSE06": 0.85}, {"member": "Br", "r²SCAN+rVV10": 0.95, "RPBE": 0.92, "rev-vdW-DF2": 0.91, "HSE06": 0.96}], "agreement": {"margin": 0.03, "all methods": {"on_each_member's_sign": {"agree": 3, "disagree": 0}, "on_each_pair's_order": {"agree": 3, "disagree": 0}}, "RPBE against r²SCAN+rVV10": {"on_each_member's_sign": {"agree": 3, "disagree": 0}, "on_each_pair's_order": {"agree": 3, "disagree": 0}, "mean_difference": -0.02, "mean_absolute_difference_as_percent_of_the_mean_size": 2.6, "mean_absolute_difference_in_changes_between_members_as_percent_of_their_mean_size": 5.0}, "rev-vdW-DF2 against r²SCAN+rVV10": {"on_each_member's_sign": {"agree": 3, "disagree": 0}, "on_each_pair's_order": {"agree": 3, "disagree": 0}, "mean_difference": -0.0267, "mean_absolute_difference_as_percent_of_the_mean_size": 3.4, "mean_absolute_difference_in_changes_between_members_as_percent_of_their_mean_size": 7.5}, "HSE06 against r²SCAN+rVV10": {"on_each_member's_sign": {"agree": 3, "disagree": 0}, "on_each_pair's_order": {"agree": 3, "disagree": 0}, "mean_difference": 0.02, "mean_absolute_difference_as_percent_of_the_mean_size": 2.6, "mean_absolute_difference_in_changes_between_members_as_percent_of_their_mean_size": 5.0}}}]}